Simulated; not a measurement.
{"material": "amorphous Ge₃₄Si₁₀Se₃₉.₂Te₁₆.₈", "family": "chalcogenide glasses", "design": {"Ge": 34, "As": 0, "Sb": 0, "Si": 10, "Ga": 0, "chalcogens": {"Se": 70, "Te": 30}}, "nominal_atomic_percent": {"Ge": 34, "Si": 10, "Se": 39.2, "Te": 16.8}, "method": "One small cell of this glass, which a learned potential quenched from the melt. r²SCAN-D3 in the DFT code relaxed the atoms without spin, in a cell whose volume the potential had set, and HSE06 was run on the result. A gap lies between a cell's highest filled and lowest empty levels at Γ. The gap without tail states leaves about four orbitals per hundred atoms out of each band. The formation energy is from the elements' crystals, with no correction. The quench is many orders of magnitude faster than any real melt's, and the glass has no hydrogen or pores, so a deposited film may be denser or lighter. This composition may crystallise or unmix when it is really melted. In tests r²SCAN-D3 lowered the potential's resting cells by 20 to 75 meV/atom, so the potential's structures are approximate.", "check_against_measurements": "None of these values has been checked against measurements.", "atoms_in_the_cell": {"Ge": 27, "Se": 32, "Si": 8, "Te": 14}, "shows_crystalline_order": false, "formation_energy_ev_per_atom": -0.152, "r2scan_gap_ev": 0.711, "r2scan_gap_without_tail_states_ev": 1.517, "hse06_gap_ev": 0.988, "hse06_gap_without_tail_states_ev": 1.916, "relaxation": {"converged": true, "steps": 15, "energy_change_ev": -2.559, "largest_force_left_ev_per_angstrom": 0.04}, "structure_from_the_learned_potential": {"cubic_cell_side_angstrom": 13.414, "positions_angstrom": {"Ge": [[0.303, 1.792, 8.884], [8.115, 1.071, 10.783], [1.508, 4.544, 1.692], [6.92, 2.433, 7.128], [10.985, 6.733, 12.354], [4.653, 8.929, 2.723], [2.717, 2.558, 11.672], [6.288, 4.541, 5.665], [12.876, 10.16, 13.243], [4.848, 2.735, 13.075], [4.172, 8.114, 6.259], [10.319, 2.642, 7.821], [6.386, 7.079, 5.799], [1.764, 6.628, 11.934], [7.995, 6.876, 10.936], [4.249, 6.354, 12.514], [8.118, 6.014, 1.568], [4.405, 2.565, 3.415], [10.208, 11.831, 9.225], [6.697, 0.541, 8.846], [0.572, 8.475, 10.54], [0.531, 11.362, 3.464], [2.456, 11.553, 1.889], [10.727, 11.215, 3.204], [2.699, 9.747, 0.188], [7.225, 3.004, 12.201], [10.043, 2.172, 1.229]], "Se": [[9.013, 1.428, 5.907], [7.988, 12.351, 11.955], [12.217, 13.041, 3.214], [8.714, 7.809, 13.004], [13.145, 5.318, 8.589], [3.98, 4.203, 5.188], [0.657, 6.056, 5.276], [8.251, 3.733, 8.644], [11.709, 9.005, 11.339], [10.035, 6.025, 10.178], [1.232, 11.764, 5.711], [8.757, 11.397, 4.538], [11.215, 0.699, 13.205], [10.369, 6.443, 2.535], [11.425, 12.127, 7.085], [9.192, 3.992, 13.312], [10.374, 0.902, 9.831], [4.954, 0.592, 0.748], [11.466, 2.917, 3.004], [8.337, 0.68, 1.855], [4.075, 0.496, 6.381], [7.837, 11.936, 7.979], [1.64, 0.509, 12.349], [1.26, 12.922, 8.784], [4.773, 13.012, 9.944], [2.822, 2.734, 9.139], [2.906, 8.111, 4.235], [10.529, 5.098, 5.978], [3.287, 6.622, 7.964], [1.509, 10.53, 11.594], [9.847, 10.73, 1.02], [4.368, 10.306, 7.245]], "Si": [[3.252, 0.521, 8.541], [10.121, 4.586, 3.767], [1.083, 6.745, 7.425], [3.498, 11.768, 5.727], [2.689, 0.328, 0.943], [9.353, 12.611, 6.364], [12.761, 4.611, 6.439], [9.386, 12.837, 0.266]], "Te": [[7.669, 3.82, 3.504], [6.014, 5.1, 10.846], [5.117, 8.807, 13.022], [1.734, 1.861, 2.758], [6.838, 8.719, 9.551], [4.66, 11.637, 3.444], [0.965, 7.788, 0.812], [0.406, 9.081, 7.991], [0.717, 4.214, 12.425], [13.398, 2.208, 6.175], [4.304, 4.745, 1.387], [12.369, 9.297, 3.685], [7.09, 8.111, 3.491], [8.246, 8.013, 7.331]]}}, "structure_relaxed_by_dft": {"cubic_cell_side_angstrom": 13.414, "positions_angstrom": {"Ge": [[0.252, 1.822, 8.738], [8.107, 1.281, 10.984], [1.635, 4.436, 1.56], [7.076, 2.285, 6.998], [10.99, 7.182, 12.519], [4.369, 9.062, 3.053], [2.593, 2.451, 11.582], [5.988, 4.501, 5.91], [0.387, 10.304, 12.977], [4.94, 2.429, 12.624], [4.21, 8.172, 6.4], [10.385, 2.646, 8.141], [6.379, 7.066, 5.68], [1.85, 6.632, 11.581], [8.147, 6.997, 10.873], [4.456, 6.275, 12.515], [7.776, 6.075, 1.54], [4.328, 2.366, 3.418], [9.997, 11.787, 9.567], [6.77, 0.677, 8.974], [0.32, 8.456, 10.331], [0.443, 11.27, 3.494], [2.188, 11.48, 1.676], [10.62, 11.183, 3.312], [3.247, 9.261, 0.894], [7.577, 3.132, 12.771], [10.336, 2.37, 1.108]], "Se": [[9.387, 1.4, 6.088], [7.935, 12.509, 12.113], [12.158, 12.953, 3.385], [8.614, 7.98, 12.992], [13.249, 5.067, 8.519], [3.803, 4.205, 4.904], [0.603, 5.886, 5.177], [8.226, 3.748, 8.575], [11.883, 9.523, 11.593], [10.307, 6.45, 10.191], [1.148, 11.823, 5.684], [8.673, 11.508, 4.644], [11.355, 0.535, 13.399], [9.923, 6.666, 2.672], [11.324, 11.853, 7.389], [9.961, 4.078, 12.967], [10.298, 0.889, 10.003], [4.748, 0.323, 0.44], [11.502, 3.194, 3.028], [8.418, 1.105, 1.821], [4.047, 0.523, 6.4], [7.806, 11.987, 8.138], [1.371, 0.433, 12.171], [1.235, 12.872, 8.758], [4.794, 13.125, 10.021], [2.756, 2.693, 9.093], [2.755, 8.196, 4.498], [10.509, 5.051, 6.032], [3.208, 6.609, 7.948], [1.866, 10.166, 11.094], [9.578, 10.816, 1.207], [4.355, 10.42, 7.31]], "Si": [[3.217, 0.455, 8.578], [9.969, 4.713, 3.832], [0.999, 6.65, 7.309], [3.395, 11.813, 5.791], [2.513, 0.272, 0.717], [9.409, 12.572, 6.538], [12.725, 4.407, 6.36], [9.34, 12.946, 0.421]], "Te": [[7.552, 3.92, 3.642], [6.39, 5.018, 11.016], [5.303, 8.82, 12.808], [1.66, 1.796, 2.572], [6.871, 8.71, 9.377], [4.417, 11.745, 3.42], [1.183, 7.643, 0.623], [13.372, 8.87, 7.757], [0.684, 4.177, 12.34], [13.398, 2.035, 6.074], [4.366, 4.211, 1.212], [12.287, 9.201, 3.65], [6.829, 8.255, 3.252], [8.293, 8.152, 7.119]]}}, "run_times": ["a learned potential's quench at 0.5 K/ps in LAMMPS, 4 melts to a run, 4 runs (399 to 400 atoms): 4,878 to 6,644 s each on 4 vCPUs (AMD EPYC, Intel Xeon).", "a learned potential's quench of 6 small cells in LAMMPS (79 atoms): 199 s on 4 vCPUs (AMD EPYC).", "r²SCAN-D3 relaxation, 6 runs (79 to 82 atoms): 80 to 179 s each on 16 vCPUs (AMD EPYC, Intel Xeon).", "r²SCAN-D3 single point, 6 runs (79 to 82 atoms): 8 to 17 s each on 16 vCPUs (AMD EPYC, Intel Xeon).", "HSE06 single point, 6 runs (79 to 82 atoms): 24 to 44 s each on 16 vCPUs (AMD EPYC)."]}